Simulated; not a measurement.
{"reaction": "AlH(CH3)2 + CH3C(O)OH → AlH(CH3C(O)O)(CH3) + CH4", "what": "Protolysis in the gas: the CH3C(O)O of CH3C(O)OH takes the place of CH3 on Al, and that leaves with its H.", "abbreviations": {"CH3C(O)O": "acetate"}, "about": "One reaction of two uncharged molecules in the gas. The first is a precursor for atomic layer or chemical vapour deposition, a fragment of one or the product of its earlier exchanges, and the other a co-reactant, etchant, by-product or radical that it may meet. Such reactions run where doses overlap, and are only analogues of those on a surface. The reaction was listed by rule, so the same pair may react faster in another way, and its molecules may never have been made. Each is taken as a monomer, though some, such as BH3 and many of Al's, dimerise. Formulas show which atoms are joined, and no multiple bonds.", "method": {"program": "PySCF 2.15.1, in Gaussian basis sets with density fitting. Elements beyond Kr have scalar-relativistic core potentials, and lighter ones no relativity.", "search": "The learned potential OrbMol-v2 searched each molecule's shapes, conformers and spins. It sought the path from random guesses with the bonds half made, and by drawing the free molecules together, and followed each saddle down on both sides. Isomers of one complex are taken to interconvert freely.", "structures": "The lowest few forms of each molecule and the lowest path's saddles were relaxed in ωB97X-D3(BJ), in def2-TZVP with def2-SVP on C and H. So were that path's intermediates, and the reactants' complex and the deepest one where the potential binds them by over 34 kJ/mol, in one whole spin. That functional also gave the harmonic vibrations (by finite differences), the dipoles, the Mayer bond orders and the Hirshfeld charges, whose free atoms are spherical, spin-restricted Hartree–Fock ones.", "energies": "Single points on those structures in def2-TZVPD, with no counterpoise correction. ωB97M-V is the main method, and each molecule has the spin that is lowest in it. Open shells are unrestricted, and so is a singlet saddle, pair's complex or molecule with a partly filled d shell, where ωB97X-D3(BJ) finds that lower. Those states were tested for stability only in that functional, from which the others start. The d⁰ molecules of Cr, Ru and Os were tested too, unless a doubt says otherwise, but are taken as open shells only where all four functionals prefer that by 8 kJ/mol or more, since exact exchange favours it. Other singlet molecules are restricted and untested. r²SCAN has no exact exchange, and usually puts barriers too low. Spin–orbit coupling is left out, but for the levels of free O, OH and halogen atoms, which are from separate first-order PBE0 runs in our DFT code.", "CCSD(T)": "On restricted Hartree–Fock orbitals with a frozen core, in def2-TZVPP, plus MP2's change on going to def2-QZVPP. It isn't extrapolated to a complete basis. Transition metals' outer s and p shells, and the d shells of Ga to Br and In to I, are correlated in these valence bases with no counterpoise correction, which overbinds their saddles and complexes (by up to 26 kJ/mol, or 39%, in a few tests in MP2).", "thermal_terms": "Ideal gases at 1 bar, of rigid rotors with unscaled harmonic vibrations, each in one conformer. The entropy of modes under about 100 cm⁻¹ is damped by Grimme's formula. All the methods share these terms.", "rates": "Transition-state theory from the free reactants over each saddle, with Eckart's tunnelling. That is in series with their meeting, as hard spheres 5 Å across, and with the products' parting, by detailed balance with such a meeting (or for a single product, with its falling apart at kT/h). They're forward rates, in the limit of high pressure, with any complex in a steady state. An error of 10 kJ/mol changes one eightfold at 300 °C. The shared entropies' error can be tenfold too, and isn't in the spread."}, "known_errors": ["Against measurements on small molecules, ωB97M-V missed three of our five marks. Its reaction enthalpies are off by 7 kJ/mol on average (8%) in 27 cases with no transition metal, which passed, and by 20 (24%) in 14 with one, which missed. Its 16 rates of abstraction are off threefold on average, which passed. Its 12 other rates are off twentyfold, and their changes between like cases by 106%, which missed. The worst are its only two of transition metals: Ti(NMe2)4 with NH3 is ten million times too slow, for no known reason, and Fe(CO)4 with H2, which changes spin, 20,000 times too fast. Its 20 activation energies are off by 7 kJ/mol (42%), which missed. In that order CCSD(T), which lacks that Ti case, is off by 6%, 16%, elevenfold, eightfold and 21%. Four more cases have no calculated rate. Nearly all the rates are of silanes and germanes, and none is of Mo, W, Ru, Rh or Ir, nor of an exchange between centres, a silylation, an addition to an oxo or a transfer of O.", "In 47 random cases with a rate, most of them small, a separate search from other random starts gave one over ten times higher in 1 (2%), by 300,000 times, and over ten times lower in 2.", "DFT refines only the potential's lowest saddle for a stage, unless that fails. "], "molecules": {"AlH(CH3)2": {"spin": "singlet", "reacting_bonds": ["Al–C 1.95 Å, order 1.06"], "charges_e": ["Al +0.55"], "dipole_D": 0.75, "symmetry_number": 2}, "CH3C(O)OH": {"spin": "singlet", "reacting_bonds": ["H–O 0.97 Å, order 0.95"], "dipole_D": 1.77, "symmetry_number": 1}, "AlH(CH3C(O)O)(CH3)": {"spin": "singlet", "reacting_bonds": ["Al–O 1.92 Å, order 0.61; summed over that group's 2 donor atoms, 1.23"], "charges_e": ["Al +0.51"], "dipole_D": 2.63, "symmetry_number": 1}, "CH4": {"spin": "singlet", "reacting_bonds": ["H–C 1.10 Å, order 1.00"], "dipole_D": 0.0, "symmetry_number": 12}}, "reaction_enthalpy_at_298_K_kJ_mol": {"ωB97M-V": -219.6, "PW6B95-D3(BJ)": -223.9, "PBE0-D3(BJ)": -214.2, "r²SCAN-D4": -225.7, "CCSD(T)": -223.2, "range": "11.5 kJ/mol, 5% of their mean size", "signs": "agree"}, "of_which_zero_point_kJ_mol": 2.3, "reaction_entropy_at_298_K_J_mol_K": -49.6, "ωB97M-V_reaction_free_energy_at_1_bar_kJ_mol": {"100 °C": -201.3, "200 °C": -196.5, "300 °C": -191.7, "400 °C": -186.8}, "paths": [{"whole_spin": "singlet", "tries": 64, "path": "The lowest found. A lower one may exist.", "stages": [{"saddle_between": "the reactants' complex and the products' complex, by descents on the potential, whose saddle is like this one", "imaginary_mode_cm-1": "1028i", "enthalpy_over_the_free_reactants_at_298_K_kJ_mol": {"ωB97M-V": -82.5, "PW6B95-D3(BJ)": -82.4, "PBE0-D3(BJ)": -92.3, "r²SCAN-D4": -103.3, "CCSD(T)": -80.3, "range": "23.0 kJ/mol, 26% of their mean size", "signs": "agree"}, "of_which_zero_point_kJ_mol": -1.3, "entropy_at_298_K_J_mol_K": -185.6, "parting": ["Al–C 2.10 Å, order 0.68", "H–O 1.19 Å, order 0.52"], "forming": ["Al–O 1.88 Å, order 0.64", "H–C 1.46 Å, order 0.41"], "charge_on_the_first_reactants_atoms_e": -0.06, "structure_Å": "Al 0.00 0.00 0.00; C 1.84 0.56 -0.32; H 2.26 1.11 0.53; H 1.92 1.22 -1.21; H 2.50 -0.31 -0.51; C -1.06 1.75 0.50; H -0.43 2.45 1.07; H -0.88 1.95 -0.57; H -2.11 2.04 0.63; H -0.88 -0.81 -1.05; C -1.02 -1.92 3.54; H -1.48 -2.83 3.14; H -0.01 -2.17 3.89; H -1.64 -1.52 4.35; C -0.93 -0.93 2.41; O -0.01 -1.06 1.55; O -1.79 0.00 2.34; H -1.46 0.70 1.43"}]}], "rates": {"°C": [100, 200, 300, 400], "log10_rate_constant_cm3_per_molecule_and_s": {"ωB97M-V": [-9.4, -9.3, -9.3, -9.5], "PW6B95-D3(BJ)": [-9.4, -9.3, -9.3, -9.5], "PBE0-D3(BJ)": [-9.4, -9.3, -9.3, -9.3], "r²SCAN-D4": [-9.4, -9.3, -9.3, -9.3], "CCSD(T)": [-9.4, -9.3, -9.4, -9.6], "range": [0.0, 0.0, 0.1, 0.3]}, "ωB97M-V_log10_chance_per_collision": [0.0, 0.0, 0.0, -0.3], "ωB97M-V_limited_at_300_°C_by": "the reactants' meeting, so this is only a ceiling, and the need to line up can make the real rate far lower", "ωB97M-V_tunnelling_factor_at_the_highest_saddle": [1.0, 1.0, 1.0, 1.0]}, "doubts": ["Some of these results are doubtful; see the notes after them."], "notes_on_the_results": {"doubts": ["Its highest saddle lies below the free reactants in electronic energy, where transition-state theory overstates the rate. No barrier was sought on the way into the complex before it."]}, "run_times": ["search over shapes, conformers and spins, with the learned potential OrbMol-v2, 4 runs (5 to 13 atoms): 9 to 34 s each on 4 vCPUs (AMD EPYC, Intel Xeon).", "ωB97X-D3(BJ) relaxations and vibrations, and single points in four functionals, in PySCF, 3 runs (5 to 10 atoms): 15 to 142 s each on 4 vCPUs (AMD EPYC).", "ωB97X-D3(BJ) relaxations and vibrations, and single points in four functionals, in PySCF (13 atoms): 240 s on 8 vCPUs (AMD EPYC).", "search for a reaction's path, with the learned potential OrbMol-v2 (18 atoms): 307 s on 16 vCPUs (Intel Xeon).", "ωB97X-D3(BJ) saddle search and vibrations, and single points in four functionals, in PySCF (18 atoms): 727 s on 8 vCPUs (Intel Xeon).", "ωB97X-D3(BJ) relaxation of a complex, its vibrations, and single points in four functionals, in PySCF (18 atoms): 829 s on 8 vCPUs (Intel Xeon).", "CCSD(T) in a triple-zeta basis, and MP2 in that and a quadruple-zeta one, in PySCF, 2 runs (13 to 18 atoms): 630 to 2,369 s each on 16 vCPUs (AMD EPYC).", "CCSD(T) in a triple-zeta basis, and MP2 in that and a quadruple-zeta one, in PySCF, 2 runs (5 to 10 atoms): 7 to 158 s each on 4 vCPUs (AMD EPYC).", "CCSD(T) in a triple-zeta basis, and MP2 in that and a quadruple-zeta one, in PySCF (8 atoms): 94 s on 8 vCPUs (AMD EPYC)."]}